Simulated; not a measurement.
{"material": "P6/mmm YSi₂(10-11) on Pnma SrTa₂O₆(100)", "family": "metals on semiconductors and insulators", "design": {"substrate": "SrTa2O6", "film": "YSi2 P6/mmm", "fit": 1}, "method": "One abrupt interface between two stoichiometric slabs in vacuum, at 0 K, with the film strained to the substrate. Indices are on the axes of each space group's standard setting. Each crystal was relaxed beforehand in r²SCAN+rVV10 in VASP. The learned potential PET-MAD ranked its faces and endings, and with D3 chose the arrangement, and but for magnetic metals and some other magnets set the film's thinning and inner displacements and each slab's far face, which DFT holds as they are. r²SCAN+rVV10 in our DFT code (PAW, 480 eV, dipole correction) relaxed up to 6 Å on each side of the interface, and the same atoms of each slab alone, for up to three pairs of endings. The values are those of the pair with the highest work of separation less the cost of its two cuts, which is the potential's less what the bare slabs gain in DFT. Band edges are those of the unstrained bulk crystals in HSE06, plus any spin–orbit shift from r²SCAN in VASP, lined up by the atoms' potentials in each slab's middle, and followed to the interface along any field there.", "check_against_measurements": {"summary": "The barriers were compared with published measurements on 249 pairs, whatever face was measured and with a pair's two barriers related by its measured gap, and were 0.45 eV off for electrons and 0.53 for holes (root mean square), with the largest misses on wide gaps. Their differences between two substrates under one metal beat predicting none, though for electrons only narrowly without the gaps of over 5 eV, but those between two metals on one substrate didn't: they were 0.44 eV off against 0.38, though 70% of those measured at 0.2 eV or more had the right sign. The works were compared with those of 62 pairs, mostly from liquid drops on ceramics or glass and then raised by 28% (the median by which the solid metals' calculated surface energies exceed their liquids' measured surface tensions), and were 0.76 J/m² too high on average, most of all on nitrides, SiC and diamond, and their differences were worse than predicting none (1.04 against 0.54 J/m²). The dipole is unchecked. Where two metals' barriers were calculated to differ by 0.65 eV or more, the measured difference was typically a third of that, so a ranking of metals is the calculation's, and may not hold in real contacts. The 25 electron barriers that were calculated at 0.6 eV or less, with 1.5 eV or more for holes, were 0.5 eV too low on average. About a fifth of the library was added after this comparison: most of its magnets, ordered alloys and semimetals, every crystal of over 24 atoms, and those with Pr, Nd or a noble gas. Eleven electron barriers with those metals, seven of them Cr's, were then 0.77 eV off, or 0.43 without Cr on BN, which was 2.2 eV too low. Three more were stopped unfinished.", "properties": {"electron barrier": {"bar": "missed, with an error in a change of substrate of 0.63 eV, against a bar of 0.40 and 1.31 for predicting no change", "least_change_taken_as_resolved": "0.65 eV"}, "hole barrier": {"bar": "missed, with an error in a change of substrate of 0.80 eV, against a bar of 0.40 and 1.71 for predicting no change", "least_change_taken_as_resolved": "0.8 eV"}}, "failed": {"a barrier's change between two metals on one substrate": "an error of 0.44 eV, against a bar of 0.40 and 0.38 for predicting no change", "work of separation": "an error in a change of 1.04 J/m², against a bar of 0.45 and 0.54 for predicting no change"}}, "known_limit": "Against measurements of liquid metals on crystals with a gap, this method's works of separation did worse than predicting no change. They are those of ideal, clean faces, and can be many times the measured ones, above all on diamond, SiC and nitrides.", "warnings": ["Only those faces of SrTa₂O₆ that have small cells were tried, so it may have one of lower energy.", "Nothing tests how far the two crystals would react in time, or whether this interface could be grown. Other faces, endings or oxygen contents can give very different values."], "caution": "Some of these results are doubtful; see the notes after them.", "substrate": {"formula": "SrTa2O6", "space_group": "Pnma", "lattice_lengths_A": [11.004, 7.622, 5.608], "face": "(100)", "cells_in_the_ending": 1, "outer_planes_before_relaxing": "SrO₂, Ta₂O₂ at 1.3 Å, O₂ at 2.1 Å, O₂ at 2.9 Å", "on_the_relaxed_bare_face": "each element's outermost atom lies at a depth of 0.0 Å for O, 0.4 Å for Sr and 1.6 Å for Ta", "hse06_gap_eV": 4.8, "r2scan_rvv10_gap_without_spin_orbit_coupling_eV": 3.81, "spin_orbit_coupling_included": true, "bare_ionisation_energy_eV": 7.82, "bare_electron_affinity_eV": 3.02}, "film": {"formula": "YSi2", "space_group": "P6/mmm", "lattice_lengths_A": [4.067, 4.067, 3.975], "face": "(10-11)", "cells_in_the_ending": 1, "outer_planes_before_relaxing": "Si, Y at 0.4 Å, Si at 0.9 Å, Si at 2.6 Å", "on_the_relaxed_bare_face": "each element's outermost atom lies at a depth of 0.0 Å for Si and 0.7 Å for Y", "note": "The lattice lengths are the unstrained crystal's, and the bare levels the strained film's.", "bare_work_function_eV": 4.1}, "fit": "4 cells of YSi₂(10-11) on 2 of SrTa₂O₆(100), with [11-2-3] along [001], in 85.5 Å² and 204 atoms; the film is strained by +0.4% and −1.5% in the plane and +0.7% along its normal", "values": {"electron_barrier_eV": 0.49, "hole_barrier_eV": 4.31, "work_of_separation_J_per_m2": 0.93, "shortest_distance_across_A": 2.16, "interface_dipole_eV": 0.6}, "standard_errors": {}, "definitions": {"electron_barrier_eV": "The substrate's conduction edge less the Fermi level.", "hole_barrier_eV": "The Fermi level less the substrate's valence edge.", "work_of_separation_J_per_m2": "The energy to part the interface into two relaxed slabs, with the film still strained.", "shortest_distance_across_A": "The shortest distance between an atom of the substrate and one of the film.", "interface_dipole_eV": "How far joining raises the film's levels against the substrate's, from where a common vacuum level puts them."}, "search": ["the learned potential PET-MAD, with D3's dispersion, relaxed 32 placings, and has a work of separation of 1.05 J/m² for this one", "SrTa₂O₆ ends, before relaxing and in one cell of its face, in SrO₂, Ta₂O₂ at 1.3 Å, O₂ at 2.1 Å, O₂ at 2.9 Å", "YSi₂ ends, before relaxing and in one cell of its face, in Si, Y at 0.4 Å, Si at 0.9 Å, Si at 2.6 Å"], "other_endings": [], "bonding": "shortest distance across 2.16 Å (Y–O, the film's atom first); contacts within 1.17 times their covalent radii and 0.7 Å of both atoms' shortest: Y–O 4.7 per nm² at 2.16–2.39 Å, Si–Sr 7.0 per nm² at 3.04–3.53 Å, Si–Ta 2.3 per nm² at 3.05–3.27 Å", "structure": {"cell_A": [[5.608, 0.0, 0.0], [0.0, 15.244, 0.0], [0.0, 0.0, 50.4]], "symbols": "O O Sr O Ta Ta O O O O O O Ta Ta O Sr O O O O Sr O Ta Ta O O O O O O Ta Ta O Sr O O O O Sr O Ta Ta O O O O O O Ta Ta O Sr O O O O Sr O Ta Ta O O O O O O Ta Ta O Sr O O O O Sr O Ta Ta O O O O O O Ta Ta O Sr O O O O Sr O Ta Ta O O O O O O Ta Ta O Sr O O O O Sr O Ta Ta O O O O O O Ta Ta O Sr O O O O Sr O Ta Ta O O O O O O Ta Ta O Sr O O Si Y Si Si Y Si Si Y Si Si Y Si Si Y Si Si Y Si Si Y Si Si Y Si Si Y Si Si Y Si Si Y Si Si Y Si Si Y Si Si Y Si Si Y Si Si Y Si Si Y Si Si Y Si Si Y Si Si Y Si", "substrate_atoms": 144, "positions_from_the_learned_potential_A": [[3.25, 7.79, 7.69], [3.26, 3.65, 7.7], [4.84, 1.91, 8.09], [1.99, 5.72, 9.14], [2.43, 7.59, 9.29], [2.44, 3.85, 9.29], [2.75, 1.91, 9.65], [0.53, 3.45, 9.67], [0.52, 0.36, 9.67], [3.59, 4.26, 10.76], [3.59, 7.18, 10.76], [0.25, 5.72, 11.42], [5.37, 0.01, 11.42], [5.37, 3.79, 11.42], [4.87, 1.91, 11.59], [2.58, 5.72, 12.62], [1.22, 0.27, 12.72], [1.22, 3.55, 12.72], [4.38, 7.36, 13.26], [4.38, 4.08, 13.26], [3.02, 1.91, 13.43], [0.79, 5.72, 14.42], [0.21, 7.59, 14.56], [0.21, 3.84, 14.56], [5.43, 1.91, 14.61], [2.02, 3.43, 15.33], [2.02, 0.38, 15.33], [4.83, 4.19, 16.16], [4.83, 7.24, 16.16], [2.62, 5.72, 16.88], [3.02, 0.03, 16.93], [3.02, 3.78, 16.93], [3.59, 1.91, 17.07], [0.21, 5.72, 18.06], [1.58, 0.26, 18.23], [1.58, 3.55, 18.23], [4.03, 7.36, 18.76], [4.03, 4.08, 18.76], [5.39, 1.91, 18.93], [2.01, 5.72, 19.93], [2.59, 7.59, 20.06], [2.59, 3.84, 20.06], [2.99, 1.91, 20.11], [0.78, 3.43, 20.84], [0.78, 0.38, 20.84], [3.59, 4.19, 21.66], [3.59, 7.24, 21.66], [0.18, 5.72, 22.38], [5.4, 0.03, 22.43], [5.4, 3.78, 22.43], [4.82, 1.91, 22.57], [2.59, 5.72, 23.56], [1.22, 0.26, 23.73], [1.22, 3.55, 23.73], [4.34, 7.36, 24.28], [4.35, 4.08, 24.29], [3.04, 1.92, 24.4], [0.7, 5.72, 25.54], [0.13, 7.61, 25.56], [0.1, 3.84, 25.61], [5.42, 1.9, 25.58], [1.94, 3.43, 26.41], [2.07, 0.37, 26.42], [4.68, 4.03, 27.19], [4.76, 7.32, 27.18], [2.77, 5.68, 27.97], [3.39, 15.23, 27.95], [2.77, 3.7, 28.05], [3.37, 1.87, 28.32], [0.12, 5.72, 28.74], [4.17, 14.68, 29.57], [1.29, 3.6, 29.24], [3.25, 0.17, 7.69], [3.26, 11.27, 7.7], [4.84, 9.53, 8.09], [1.99, 13.34, 9.14], [2.43, 15.21, 9.29], [2.44, 11.47, 9.29], [2.75, 9.53, 9.65], [0.53, 11.08, 9.67], [0.52, 7.98, 9.67], [3.59, 11.88, 10.76], [3.59, 14.81, 10.76], [0.25, 13.34, 11.42], [5.37, 7.63, 11.42], [5.37, 11.42, 11.42], [4.87, 9.53, 11.59], [2.58, 13.34, 12.62], [1.22, 7.89, 12.72], [1.22, 11.17, 12.72], [4.38, 14.98, 13.26], [4.38, 11.7, 13.26], [3.02, 9.53, 13.43], [0.79, 13.34, 14.42], [0.21, 15.21, 14.56], [0.21, 11.46, 14.56], [5.43, 9.53, 14.61], [2.02, 11.05, 15.33], [2.02, 8.01, 15.33], [4.83, 11.82, 16.16], [4.83, 14.86, 16.16], [2.62, 13.34, 16.88], [3.02, 7.65, 16.93], [3.02, 11.4, 16.93], [3.59, 9.53, 17.07], [0.21, 13.34, 18.06], [1.58, 7.89, 18.23], [1.58, 11.17, 18.23], [4.03, 14.98, 18.76], [4.03, 11.7, 18.76], [5.39, 9.53, 18.93], [2.01, 13.34, 19.93], [2.59, 15.21, 20.06], [2.59, 11.46, 20.06], [2.99, 9.53, 20.11], [0.78, 11.05, 20.84], [0.78, 8.01, 20.84], [3.59, 11.82, 21.66], [3.59, 14.86, 21.66], [0.18, 13.34, 22.38], [5.4, 7.65, 22.43], [5.4, 11.4, 22.43], [4.82, 9.53, 22.57], [2.59, 13.34, 23.56], [1.22, 7.89, 23.73], [1.22, 11.17, 23.73], [4.42, 14.97, 24.28], [4.37, 11.7, 24.3], [3.0, 9.52, 24.35], [0.79, 13.32, 25.44], [0.38, 0.05, 25.49], [0.24, 11.47, 25.52], [5.41, 9.54, 25.59], [2.04, 11.02, 26.32], [1.95, 7.98, 26.37], [4.98, 11.78, 27.29], [5.0, 14.9, 27.13], [2.73, 13.37, 27.71], [2.92, 7.68, 27.92], [3.16, 11.39, 27.79], [3.49, 9.51, 28.06], [0.55, 13.37, 28.8], [1.74, 7.61, 29.38], [2.42, 11.49, 29.48], [0.48, 14.13, 42.71], [3.17, 0.01, 41.98], [0.34, 1.1, 41.86], [3.29, 13.04, 39.91], [0.43, 14.16, 39.5], [3.23, 15.24, 39.06], [1.77, 0.6, 37.32], [3.16, 13.12, 36.87], [0.35, 14.2, 36.43], [4.47, 14.82, 34.71], [1.67, 0.65, 34.23], [3.04, 13.18, 33.87], [1.62, 13.71, 32.08], [2.97, 11.02, 31.55], [1.61, 0.61, 31.08], [1.88, 2.69, 42.71], [4.57, 3.82, 41.98], [1.74, 4.91, 41.86], [4.69, 1.61, 39.91], [1.84, 2.73, 39.5], [4.63, 3.8, 39.06], [3.17, 4.41, 37.32], [4.56, 1.68, 36.87], [1.75, 2.77, 36.43], [0.36, 3.35, 34.6], [3.18, 4.45, 34.19], [4.46, 1.76, 33.81], [3.24, 2.26, 31.86], [4.44, 14.82, 31.71], [3.34, 4.5, 30.95], [3.28, 6.51, 42.71], [0.36, 7.63, 41.98], [3.15, 8.73, 41.86], [0.48, 5.42, 39.91], [3.24, 6.54, 39.5], [0.43, 7.62, 39.06], [4.57, 8.22, 37.32], [0.36, 5.49, 36.87], [3.15, 6.58, 36.43], [1.75, 7.19, 34.66], [4.53, 8.25, 34.24], [0.39, 5.53, 33.79], [4.73, 6.12, 31.93], [0.51, 3.32, 31.43], [4.51, 8.27, 31.02], [4.68, 10.32, 42.71], [1.77, 11.44, 41.98], [4.55, 12.54, 41.86], [1.89, 9.23, 39.91], [4.64, 10.35, 39.5], [1.83, 11.43, 39.06], [0.37, 12.03, 37.32], [1.76, 9.3, 36.87], [4.55, 10.39, 36.43], [3.1, 10.99, 34.67], [0.29, 12.07, 34.37], [1.68, 9.36, 33.81], [0.29, 9.87, 32.01], [1.86, 7.28, 31.58], [0.01, 12.1, 31.49]], "relaxed_positions_A": [[3.25, 7.79, 7.69], [3.26, 3.65, 7.7], [4.84, 1.91, 8.09], [1.99, 5.72, 9.14], [2.43, 7.59, 9.29], [2.44, 3.85, 9.29], [2.75, 1.91, 9.65], [0.53, 3.45, 9.67], [0.52, 0.36, 9.67], [3.59, 4.26, 10.76], [3.59, 7.18, 10.76], [0.25, 5.72, 11.42], [5.37, 0.01, 11.42], [5.37, 3.79, 11.42], [4.87, 1.91, 11.59], [2.58, 5.72, 12.62], [1.22, 0.27, 12.72], [1.22, 3.55, 12.72], [4.38, 7.36, 13.26], [4.38, 4.08, 13.26], [3.02, 1.91, 13.43], [0.79, 5.72, 14.42], [0.21, 7.59, 14.56], [0.21, 3.84, 14.56], [5.43, 1.91, 14.61], [2.02, 3.43, 15.33], [2.02, 0.38, 15.33], [4.83, 4.19, 16.16], [4.83, 7.24, 16.16], [2.62, 5.72, 16.88], [3.02, 0.03, 16.93], [3.02, 3.78, 16.93], [3.59, 1.91, 17.07], [0.21, 5.72, 18.06], [1.58, 0.26, 18.23], [1.58, 3.55, 18.23], [4.03, 7.36, 18.76], [4.03, 4.08, 18.76], [5.39, 1.91, 18.93], [2.01, 5.72, 19.93], [2.59, 7.59, 20.06], [2.59, 3.84, 20.06], [2.99, 1.91, 20.11], [0.78, 3.43, 20.84], [0.78, 0.38, 20.84], [3.59, 4.19, 21.66], [3.59, 7.24, 21.66], [0.18, 5.72, 22.38], [5.4, 0.03, 22.43], [5.4, 3.78, 22.43], [4.82, 1.91, 22.57], [2.59, 5.72, 23.56], [1.22, 0.26, 23.73], [1.22, 3.55, 23.73], [4.36, 7.36, 24.25], [4.36, 4.09, 24.26], [3.04, 1.91, 24.47], [0.74, 5.73, 25.5], [0.15, 7.6, 25.57], [0.12, 3.85, 25.61], [5.41, 1.91, 25.57], [1.94, 3.45, 26.39], [2.0, 0.37, 26.49], [4.69, 4.08, 27.15], [4.75, 7.29, 27.14], [2.75, 5.7, 28.0], [3.34, 15.28, 28.09], [2.75, 3.73, 28.06], [3.43, 1.93, 28.3], [0.11, 5.75, 28.75], [4.38, 14.8, 29.55], [1.26, 3.59, 29.17], [3.25, 0.17, 7.69], [3.26, 11.27, 7.7], [4.84, 9.53, 8.09], [1.99, 13.34, 9.14], [2.43, 15.21, 9.29], [2.44, 11.47, 9.29], [2.75, 9.53, 9.65], [0.53, 11.08, 9.67], [0.52, 7.98, 9.67], [3.59, 11.88, 10.76], [3.59, 14.81, 10.76], [0.25, 13.34, 11.42], [5.37, 7.63, 11.42], [5.37, 11.42, 11.42], [4.87, 9.53, 11.59], [2.58, 13.34, 12.62], [1.22, 7.89, 12.72], [1.22, 11.17, 12.72], [4.38, 14.98, 13.26], [4.38, 11.7, 13.26], [3.02, 9.53, 13.43], [0.79, 13.34, 14.42], [0.21, 15.21, 14.56], [0.21, 11.46, 14.56], [5.43, 9.53, 14.61], [2.02, 11.05, 15.33], [2.02, 8.01, 15.33], [4.83, 11.82, 16.16], [4.83, 14.86, 16.16], [2.62, 13.34, 16.88], [3.02, 7.65, 16.93], [3.02, 11.4, 16.93], [3.59, 9.53, 17.07], [0.21, 13.34, 18.06], [1.58, 7.89, 18.23], [1.58, 11.17, 18.23], [4.03, 14.98, 18.76], [4.03, 11.7, 18.76], [5.39, 9.53, 18.93], [2.01, 13.34, 19.93], [2.59, 15.21, 20.06], [2.59, 11.46, 20.06], [2.99, 9.53, 20.11], [0.78, 11.05, 20.84], [0.78, 8.01, 20.84], [3.59, 11.82, 21.66], [3.59, 14.86, 21.66], [0.18, 13.34, 22.38], [5.4, 7.65, 22.43], [5.4, 11.4, 22.43], [4.82, 9.53, 22.57], [2.59, 13.34, 23.56], [1.22, 7.89, 23.73], [1.22, 11.17, 23.73], [4.42, 14.98, 24.23], [4.37, 11.7, 24.28], [3.01, 9.51, 24.42], [0.8, 13.32, 25.44], [0.35, 0.04, 25.53], [0.22, 11.47, 25.53], [5.4, 9.54, 25.58], [2.02, 11.04, 26.33], [1.96, 7.99, 26.38], [4.96, 11.78, 27.25], [4.85, 14.87, 27.03], [2.77, 13.37, 27.83], [2.92, 7.72, 27.96], [3.13, 11.39, 27.81], [3.56, 9.52, 28.01], [0.53, 13.37, 28.71], [1.68, 7.67, 29.34], [2.36, 11.38, 29.47], [0.39, 14.02, 42.69], [3.08, -0.11, 41.96], [0.25, 0.99, 41.84], [3.2, 12.93, 39.89], [0.35, 14.05, 39.48], [3.14, 15.13, 39.04], [1.68, 0.48, 37.3], [3.07, 13.0, 36.86], [0.26, 14.09, 36.42], [4.47, 14.78, 34.68], [1.66, 0.6, 34.23], [3.02, 13.16, 33.84], [1.67, 13.72, 31.96], [2.98, 11.03, 31.57], [1.67, 0.6, 30.84], [1.79, 2.58, 42.69], [4.48, 3.71, 41.96], [1.66, 4.8, 41.84], [4.6, 1.5, 39.89], [1.75, 2.61, 39.48], [4.54, 3.69, 39.04], [3.08, 4.29, 37.3], [4.48, 1.57, 36.86], [1.66, 2.66, 36.42], [0.35, 3.31, 34.57], [3.16, 4.4, 34.21], [4.48, 1.72, 33.77], [3.22, 2.24, 31.83], [4.47, 14.79, 31.71], [3.29, 4.5, 30.97], [3.19, 6.39, 42.69], [0.28, 7.52, 41.96], [3.06, 8.61, 41.84], [0.39, 5.31, 39.89], [3.15, 6.43, 39.48], [0.34, 7.5, 39.04], [4.48, 8.11, 37.3], [0.27, 5.38, 36.86], [3.06, 6.47, 36.42], [1.75, 7.17, 34.61], [4.49, 8.21, 34.21], [0.36, 5.51, 33.77], [4.72, 6.1, 31.87], [0.47, 3.32, 31.41], [4.48, 8.24, 30.93], [4.59, 10.2, 42.69], [1.68, 11.33, 41.96], [4.46, 12.42, 41.84], [1.8, 9.12, 39.89], [4.55, 10.24, 39.48], [1.74, 11.32, 39.04], [0.28, 11.92, 37.3], [1.67, 9.19, 36.86], [4.47, 10.28, 36.42], [3.08, 10.94, 34.63], [0.23, 12.03, 34.32], [1.64, 9.34, 33.76], [0.28, 9.84, 31.88], [1.83, 7.25, 31.58], [0.04, 12.11, 31.44]], "largest_force_eV_per_A": 0.073}, "notes_on_the_results": {"warnings": ["The joined cell has rearranged, moving an atom of O in SrTa₂O₆ by 2.9 Å, and another search could end elsewhere."]}, "run_times": ["structure search with the learned potential PET-MAD and D3 (204 atoms): 474 s on 16 vCPUs (AMD EPYC).", "r²SCAN+rVV10 potentials and edges of a bulk crystal in our DFT code (36 atoms): 10 s on 16 vCPUs (AMD EPYC).", "HSE06 band edges of a bulk crystal in our DFT code (36 atoms): 20 s on 60 vCPUs (AMD EPYC).", "r²SCAN+rVV10 relaxation of a slab in our DFT code, 3 runs (60 to 204 atoms): 119 to 1,468 s each on 16 vCPUs (Intel Xeon).", "r²SCAN+rVV10 single point of a slab in our DFT code, 3 runs (60 to 204 atoms): 49 to 568 s each on 16 vCPUs (AMD EPYC, Intel Xeon)."]}